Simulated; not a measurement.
{"series": "The (110) films of Al3Sc (L12) with both faces ending in Al, with F on the upper face", "what_changes": "the thickness", "about": "These values are gathered from the members' own records, and the series may have further members that aren't given here. A pair of members is compared in the methods that have both. The methods disagree on it if two put it in opposite orders, each by more than any stated margin, and it's otherwise too close to tell if one is within that margin. Signs are counted likewise. A percentage is null where the mean size is within the margin. Agreement between methods doesn't show that they're right.", "quantities": [{"quantity": "the ballistic conductance per area along [001], in 1/(fΩ m²)", "methods_and_checks": ["Plane-wave DFT in VASP, for perfect, free-standing cuts through the crystal, relaxed in r²SCAN, and scaled to each other method's lattice. The cover has one atom in each repeat of the bare film, or 4.2 per nm². It's perfectly ordered, so it changes the bands but scatters nothing. Its atoms lie 4.1 Å apart, in rows that are 5.8 Å apart and run at 0° to [001] and 90° to [1-10]. Sizes are nominal. The ballistic conductance counts the open channels at 300 K, and isn't a resistivity. It hasn't been checked against measurements."], "members": [{"member": "0.72 nm, of Al8Sc2F", "r²SCAN": 0.673, "PBEsol": 0.684, "RPBE": 0.654}, {"member": "1.30 nm, of Al14Sc4F", "r²SCAN": 0.563, "PBEsol": 0.573, "RPBE": 0.555}], "agreement": {"margin": 0.02, "all methods": {"on_each_member's_sign": {"agree": 2, "disagree": 0}, "on_each_pair's_order": {"agree": 1, "disagree": 0}}, "PBEsol against r²SCAN": {"on_each_member's_sign": {"agree": 2, "disagree": 0}, "on_each_pair's_order": {"agree": 1, "disagree": 0}, "mean_difference": 0.0105, "mean_absolute_difference_as_percent_of_the_mean_size": 1.7, "mean_absolute_difference_in_changes_between_members_as_percent_of_their_mean_size": 0.9}, "RPBE against r²SCAN": {"on_each_member's_sign": {"agree": 2, "disagree": 0}, "on_each_pair's_order": {"agree": 1, "disagree": 0}, "mean_difference": -0.0135, "mean_absolute_difference_as_percent_of_the_mean_size": 2.2, "mean_absolute_difference_in_changes_between_members_as_percent_of_their_mean_size": 10.0}}}, {"quantity": "the ballistic conductance per area along [1-10], in 1/(fΩ m²)", "methods_and_checks": ["Plane-wave DFT in VASP, for perfect, free-standing cuts through the crystal, relaxed in r²SCAN, and scaled to each other method's lattice. The cover has one atom in each repeat of the bare film, or 4.2 per nm². It's perfectly ordered, so it changes the bands but scatters nothing. Its atoms lie 4.1 Å apart, in rows that are 5.8 Å apart and run at 0° to [001] and 90° to [1-10]. Sizes are nominal. The ballistic conductance counts the open channels at 300 K, and isn't a resistivity. It hasn't been checked against measurements."], "members": [{"member": "0.72 nm, of Al8Sc2F", "r²SCAN": 0.533, "PBEsol": 0.541, "RPBE": 0.523}, {"member": "1.30 nm, of Al14Sc4F", "r²SCAN": 0.453, "PBEsol": 0.455, "RPBE": 0.449}], "agreement": {"margin": 0.02, "all methods": {"on_each_member's_sign": {"agree": 2, "disagree": 0}, "on_each_pair's_order": {"agree": 1, "disagree": 0}}, "PBEsol against r²SCAN": {"on_each_member's_sign": {"agree": 2, "disagree": 0}, "on_each_pair's_order": {"agree": 1, "disagree": 0}, "mean_difference": 0.005, "mean_absolute_difference_as_percent_of_the_mean_size": 1.0, "mean_absolute_difference_in_changes_between_members_as_percent_of_their_mean_size": 7.5}, "RPBE against r²SCAN": {"on_each_member's_sign": {"agree": 2, "disagree": 0}, "on_each_pair's_order": {"agree": 1, "disagree": 0}, "mean_difference": -0.007, "mean_absolute_difference_as_percent_of_the_mean_size": 1.4, "mean_absolute_difference_in_changes_between_members_as_percent_of_their_mean_size": 7.5}}}, {"quantity": "the adsorption energy over half a molecule, in eV", "methods_and_checks": ["Plane-wave DFT in VASP, for perfect, free-standing cuts through the crystal, relaxed in r²SCAN, and scaled to each other method's lattice. The cover has one atom in each repeat of the bare film, or 4.2 per nm². It's perfectly ordered, so it changes the bands but scatters nothing. Its atoms lie 4.1 Å apart, in rows that are 5.8 Å apart and run at 0° to [001] and 90° to [1-10]. Sizes are nominal. The ballistic conductance counts the open channels at 300 K, and isn't a resistivity. It hasn't been checked against measurements."], "members": [{"member": "0.72 nm, of Al8Sc2F", "r²SCAN": -4.81, "PBEsol": -4.62, "RPBE": -4.34}, {"member": "1.30 nm, of Al14Sc4F", "r²SCAN": -4.71, "PBEsol": -4.52, "RPBE": -4.24}], "agreement": {"margin": 0.03, "all methods": {"on_each_member's_sign": {"agree": 2, "disagree": 0}, "on_each_pair's_order": {"agree": 1, "disagree": 0}}, "PBEsol against r²SCAN": {"on_each_member's_sign": {"agree": 2, "disagree": 0}, "on_each_pair's_order": {"agree": 1, "disagree": 0}, "mean_difference": 0.19, "mean_absolute_difference_as_percent_of_the_mean_size": 4.0, "mean_absolute_difference_in_changes_between_members_as_percent_of_their_mean_size": 0.0}, "RPBE against r²SCAN": {"on_each_member's_sign": {"agree": 2, "disagree": 0}, "on_each_pair's_order": {"agree": 1, "disagree": 0}, "mean_difference": 0.47, "mean_absolute_difference_as_percent_of_the_mean_size": 9.9, "mean_absolute_difference_in_changes_between_members_as_percent_of_their_mean_size": 0.0}}}]}